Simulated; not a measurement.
{"series": "Selective deposition: Hf(NO₃)₄ [tetrakis(nitrato)hafnium] on a layer of each inhibitor on bare Cu(111)", "what_changes": "the inhibitor", "about": "These values are gathered from the members' own records, and the series may have further members that aren't given here. A pair of members is compared in the methods that have both. The methods disagree on it if two put it in opposite orders, each by more than any stated margin, and it's otherwise too close to tell if one is within that margin. Signs are counted likewise. A percentage is null where the mean size is within the margin. Agreement between methods doesn't show that they're right.", "quantities": [{"quantity": "the whole precursor's adsorption energy on the full layer, in eV", "methods_and_checks": ["Plane-wave PAW DFT on slabs in the DFT code. Learned potentials proposed the structures, r²SCAN+rVV10 converged them, and any other method is a single point on those. Energies have no zero-point terms. Each member has the fastest of its searched reactions, by transition-state theory at 250 °C and 10 Pa, so the sort can change along the series. A product can fall back until its by-product leaves, or until a further step uses it up, which is assumed to take a second. An H atom that splits off an arriving molecule on a metal is assumed not to return. The layer is one packing in a small periodic cell, on an ideal slab, and a missing molecule repeats in every cell. A real layer has a range of gaps, and boundaries and dirt, and can spread aside to make room. A co-reactant can also change it, as by hydrolysing a silane's remaining ligands. So these numbers don't say whether a real film grows. No barrier in a layer has been checked against a measurement. Forty cases on layers were searched again, from another seed and with twice the effort. In r²SCAN+rVV10, 76 bound states moved by 0.06 eV on average (5% of the binding), and three were lower by 0.2 to 0.9 eV. 126 reactions' tops moved by 0.15 eV (13% of their mean distance from the gas's level): 12 were lower by 0.2 to 1.3 eV, and 14 higher by 0.2 to 1.0. So the fastest rate at 250 °C moved over a hundredfold on 17 of 75 faces. Both searches share their potentials and their rules for sites, and can miss the same path. These are calculated steps on ideal slabs, and no forecast of whether or where a film grows, even where the methods agree. A rule that we built on such steps called 22 of 50 published cases of selective deposition rightly (44%), where always saying “no selectivity” gets 25."], "members": [{"member": "AcOH [acetic acid]", "r²SCAN+rVV10": -0.63, "rev-vdW-DF2": -0.58, "optB88-vdW": -0.79}, {"member": "Hacac [acetylacetone (enol)]", "r²SCAN+rVV10": -1.87, "rev-vdW-DF2": -1.17, "optB88-vdW": -1.61}]}, {"quantity": "the energy of the fastest reaction's top on the full layer, from the reactants, in eV"}, {"quantity": "the whole precursor's adsorption energy on the layer with one molecule missing, in eV", "methods_and_checks": ["Plane-wave PAW DFT on slabs in the DFT code. Learned potentials proposed the structures, r²SCAN+rVV10 converged them, and any other method is a single point on those. Energies have no zero-point terms. Each member has the fastest of its searched reactions, by transition-state theory at 250 °C and 10 Pa, so the sort can change along the series. A product can fall back until its by-product leaves, or until a further step uses it up, which is assumed to take a second. An H atom that splits off an arriving molecule on a metal is assumed not to return. The layer is one packing in a small periodic cell, on an ideal slab, and a missing molecule repeats in every cell. A real layer has a range of gaps, and boundaries and dirt, and can spread aside to make room. A co-reactant can also change it, as by hydrolysing a silane's remaining ligands. So these numbers don't say whether a real film grows. No barrier in a layer has been checked against a measurement. Forty cases on layers were searched again, from another seed and with twice the effort. In r²SCAN+rVV10, 76 bound states moved by 0.06 eV on average (5% of the binding), and three were lower by 0.2 to 0.9 eV. 126 reactions' tops moved by 0.15 eV (13% of their mean distance from the gas's level): 12 were lower by 0.2 to 1.3 eV, and 14 higher by 0.2 to 1.0. So the fastest rate at 250 °C moved over a hundredfold on 17 of 75 faces. Both searches share their potentials and their rules for sites, and can miss the same path. These are calculated steps on ideal slabs, and no forecast of whether or where a film grows, even where the methods agree. A rule that we built on such steps called 22 of 50 published cases of selective deposition rightly (44%), where always saying “no selectivity” gets 25."], "members": [{"member": "AcOH [acetic acid]", "r²SCAN+rVV10": -0.87, "rev-vdW-DF2": -0.62}, {"member": "Hacac [acetylacetone (enol)]", "r²SCAN+rVV10": -2.08, "rev-vdW-DF2": -1.39, "optB88-vdW": -1.82}]}, {"quantity": "the energy of the fastest reaction's top on the layer with one molecule missing, from the reactants, in eV"}]}